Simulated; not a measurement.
{"property": "wetting of a surface by a metal: the energies of its first pseudomorphic layers", "metal": "Pd", "substrate": "Os(0001)", "series": ["Whole layers on Os(0001), by the metal", "Whole layers of Pd, by the substrate"], "slab": "The slab was cut from the bulk crystal, and its lowest 2 atoms are held. Its cell has 8 atoms.", "method": "Plane-wave PAW DFT, with a dipole correction, a 17×17 k-mesh and 0.15 eV of Gaussian smearing, from which the energies are extrapolated to none. r²SCAN+rVV10 (cutoff 570 eV) chose the structures. PBEsol (420 eV), rev-vdW-DF2 (420 eV) and RPBE (420 eV) relaxed those again wherever they give a value, with no wider search. Each of these has its own lattice constant, with r²SCAN+rVV10's c/a. In the DFT code each final energy had a search for lower electronic states with collinear spins, which doesn't try every magnetic order. There is no spin–orbit, zero-point or thermal term, and no vibrations were calculated. The free atom is in each method's lowest state, which needn't be the real atom's.", "search": "Each layer has one atom in the face's smallest cell. It was relaxed from each deep hollow of the best stack so far. Each method then relaxed the best again from a shifted start with no symmetry, while the other places may be saddles. The buried layer began as the first, with its atom and the substrate's top one swapped. The face's smallest cell allows nothing with a longer period, such as a slightly denser or looser layer, a dislocation, a ripple, or an alloy or antiferromagnetic order within a layer, any of which could lie lower. The clean face is unreconstructed too, which favours wetting where the real one reconstructs.", "definitions": "A layer's energy is the best stack's with it less the best without it, for each atom, over the unstrained bulk metal. If the first is negative, a whole layer is lower than large islands on this bare surface, so the metal wets it in equilibrium. If it's positive, this pseudomorphic layer alone doesn't wet.", "known_errors": "This method missed our own mark against measurements. In r²SCAN+rVV10 the first layer's sign gave the observed growth in 29 of 35 pairs, and wrongly said 'wets' in 1 and 'does not wet' in 5, while guessing that metals alone are wetted gets 29. Most of the latter misses are cobalt's. Real growth needn't be in equilibrium, and no nitride or carbide was among those pairs. On twelve of their own faces, metals' layers, which should be zero, were within 0.04 eV of it (about 1% of their cohesive energies). The smallest cell can hold a layer that isn't stable. Growing a stack layer by layer can miss a lower one. ", "doubts": ["Bulk Pd is magnetic in r²SCAN+rVV10 and RPBE, which the real metal isn't."], "layers'_energies_over_the_bulk_metal_eV": {"layer 1": {"r²SCAN+rVV10": -0.56, "PBEsol": -0.59, "rev-vdW-DF2": -0.58, "RPBE": -0.57}, "layer 2": {"r²SCAN+rVV10": -0.05, "PBEsol": -0.05, "rev-vdW-DF2": -0.05, "RPBE": -0.04}, "layer 3": {"r²SCAN+rVV10": 0.06, "PBEsol": 0.06, "rev-vdW-DF2": 0.05, "RPBE": 0.05}}, "agreement_on_the_sign": {"layer 1": "all 4 methods agree", "layer 2": "too close to tell, as a value is within 0.04 eV of zero", "layer 3": "all 4 methods agree"}, "first_layer's_change_of_the_surface_energy_J_per_m2": {"r²SCAN+rVV10": -1.38, "PBEsol": -1.46, "rev-vdW-DF2": -1.42, "RPBE": -1.38}, "first_layer's_binding_against_free_atoms_eV": {"r²SCAN+rVV10": 5.0, "PBEsol": 5.03, "rev-vdW-DF2": 4.6, "RPBE": 3.66}, "first_layer_buried_under_the_substrate's_top_layer_over_lying_on_it_eV": {"r²SCAN+rVV10": 1.27, "PBEsol": 1.21, "rev-vdW-DF2": 1.2, "RPBE": 1.23}, "free_atom's_unpaired_electrons": {"r²SCAN+rVV10": 0.0, "PBEsol": 0.0, "rev-vdW-DF2": 0.0, "RPBE": 0.0}, "bulk_metal_cohesive_energy_eV": {"r²SCAN+rVV10": 4.44, "PBEsol": 4.44, "rev-vdW-DF2": 4.02, "RPBE": 3.09}, "in_r²SCAN+rVV10": {"surface_cell_ang": [[2.731, 0.0], [1.365, 2.365]], "bulk_metal": "fcc, with a = 3.890 Å", "principal_strains_of_the_layers_percent": {"against its own fcc (111)": [-0.7, -0.7]}, "clean_slab": {"work_function_eV": 5.43}, "with 1 layer": {"neighbours_beneath_from_the_first_layer_up": ["3 Os at 2.74 Å, and straight above Os at a depth of 4.32 Å"], "top_layer's_other_places_over_this_one_eV": {"3 Os at 2.76 Å": 0.01}, "bader_charges_from_the_first_layer_up_e": [-0.12], "Hirshfeld_moments_from_the_first_layer_up_muB": [0.0], "top_layer's_d_band_centre_within_-10_to_8_eV_of_the_Fermi_level_eV": -2.33, "work_function_eV": 4.97, "atoms_ang": ["Os 0.000 0.000 2.000", "Os 2.731 1.577 4.155", "Os 0.000 0.000 6.302", "Os 2.731 1.577 8.468", "Os 0.000 0.000 10.610", "Os 2.731 1.577 12.778", "Os 0.000 0.000 14.937", "Os 2.731 1.577 17.018", "Pd 4.096 2.365 19.261"]}, "with 2 layers": {"neighbours_beneath_from_the_first_layer_up": ["3 Os at 2.71 Å, and straight above Os at a depth of 4.30 Å", "3 Pd at 2.77 Å"], "top_layer's_other_places_over_this_one_eV": {"3 Pd at 2.78 Å, and straight above Os at a depth of 4.50 Å": 0.03}, "bader_charges_from_the_first_layer_up_e": [-0.03, -0.06], "Hirshfeld_moments_from_the_first_layer_up_muB": [0.0, 0.0], "top_layer's_d_band_centre_within_-10_to_8_eV_of_the_Fermi_level_eV": -1.89, "work_function_eV": 5.26, "atoms_ang": ["Os 0.000 0.000 2.000", "Os 2.731 1.577 4.155", "Os 0.000 -0.001 6.300", "Os 2.731 1.575 8.467", "Os 0.000 -0.003 10.611", "Os 2.731 1.573 12.771", "Os 0.000 -0.004 14.933", "Os 2.730 1.573 17.031", "Pd 4.096 2.361 19.232", "Pd 5.461 3.149 21.512"]}, "with 3 layers": {"neighbours_beneath_from_the_first_layer_up": ["3 Os at 2.72 Å, and straight above Os at a depth of 4.32 Å", "3 Pd at 2.77 Å", "3 Pd at 2.78 Å, and straight above Os at a depth of 6.79 Å"], "top_layer's_other_places_over_this_one_eV": {"3 Pd at 2.79 Å, and straight above Pd at a depth of 4.58 Å": 0.01}, "bader_charges_from_the_first_layer_up_e": [-0.05, 0.0, -0.03], "Hirshfeld_moments_from_the_first_layer_up_muB": [0.0, 0.0, 0.0], "top_layer's_d_band_centre_within_-10_to_8_eV_of_the_Fermi_level_eV": -1.83, "work_function_eV": 5.37, "atoms_ang": ["Os 0.000 0.000 2.000", "Os 2.731 1.577 4.155", "Os 0.000 -0.001 6.300", "Os 2.731 1.575 8.467", "Os 0.000 -0.002 10.612", "Os 2.731 1.573 12.772", "Os 0.000 -0.004 14.932", "Os 2.730 1.571 17.029", "Pd 4.096 2.357 19.248", "Pd 5.461 3.141 21.523", "Pd 6.826 3.928 23.816"]}, "with the buried layer": {"top_atoms_ang": ["Os 2.731 1.577 12.769", "Os 0.000 0.000 14.876", "Pd 2.731 1.577 17.159", "Os 5.461 3.153 19.348"]}}, "run_times": ["r²SCAN+rVV10 relaxation of a bulk metal in the DFT code, 2 runs (1 to 2 atoms): 12 to 18 s each on 8 vCPUs (AMD EPYC).", "r²SCAN+rVV10 relaxation of a clean slab (8 atoms): 87 s on 16 vCPUs (AMD EPYC).", "r²SCAN+rVV10 relaxation of whole layers, with the search for lower states, in the DFT code, 8 runs (9 to 11 atoms): 236 to 730 s each on 8 vCPUs (AMD EPYC).", "r²SCAN+rVV10 relaxation of whole layers from a shifted start, with no symmetry, in the DFT code, 4 runs (9 to 11 atoms): 85 to 177 s each on 8 vCPUs (AMD EPYC, Intel Xeon).", "PBEsol relaxation of a bulk metal in the DFT code, 2 runs (1 to 2 atoms): 7 to 9 s each on 8 vCPUs (AMD EPYC).", "PBEsol relaxation of a clean slab (8 atoms): 6 s on 16 vCPUs (AMD EPYC).", "PBEsol relaxation of whole layers, with the search for lower states, in the DFT code, 4 runs (9 to 11 atoms): 76 to 209 s each on 8 vCPUs (AMD EPYC).", "PBEsol relaxation of whole layers from a shifted start, with no symmetry, in the DFT code, 4 runs (9 to 11 atoms): 51 to 133 s each on 8 vCPUs (AMD EPYC, Intel Xeon).", "rev-vdW-DF2 relaxation of a bulk metal in the DFT code, 2 runs (1 to 2 atoms): 9 to 17 s each on 8 vCPUs (AMD EPYC).", "rev-vdW-DF2 relaxation of a clean slab (8 atoms): 6 s on 16 vCPUs (AMD EPYC).", "rev-vdW-DF2 relaxation of whole layers, with the search for lower states, in the DFT code, 4 runs (9 to 11 atoms): 100 to 228 s each on 8 vCPUs (AMD EPYC).", "rev-vdW-DF2 relaxation of whole layers from a shifted start, with no symmetry, in the DFT code, 4 runs (9 to 11 atoms): 50 to 146 s each on 8 vCPUs (AMD EPYC).", "RPBE relaxation of a bulk metal in the DFT code, 2 runs (1 to 2 atoms): 9 to 12 s each on 8 vCPUs (AMD EPYC).", "RPBE relaxation of a clean slab (8 atoms): 6 s on 16 vCPUs (AMD EPYC).", "RPBE relaxation of whole layers, with the search for lower states, in the DFT code, 4 runs (9 to 11 atoms): 90 to 231 s each on 8 vCPUs (AMD EPYC).", "RPBE relaxation of whole layers from a shifted start, with no symmetry, in the DFT code, 4 runs (9 to 11 atoms): 47 to 74 s each on 8 vCPUs (AMD EPYC).", "r²SCAN+rVV10 single point of a clean slab, with the search for lower states, in the DFT code (8 atoms): 70 s on 16 vCPUs (AMD EPYC).", "r²SCAN+rVV10 states of a free atom in the DFT code (1 atoms): 141 s on 8 vCPUs (AMD EPYC).", "PBEsol single point of a clean slab, with the search for lower states, in the DFT code (8 atoms): 37 s on 16 vCPUs (AMD EPYC).", "PBEsol states of a free atom in the DFT code (1 atoms): 14 s on 8 vCPUs (AMD EPYC).", "rev-vdW-DF2 single point of a clean slab, with the search for lower states, in the DFT code (8 atoms): 38 s on 16 vCPUs (AMD EPYC).", "rev-vdW-DF2 states of a free atom in the DFT code (1 atoms): 28 s on 8 vCPUs (AMD EPYC).", "RPBE single point of a clean slab, with the search for lower states, in the DFT code (8 atoms): 37 s on 16 vCPUs (AMD EPYC).", "RPBE states of a free atom in the DFT code (1 atoms): 18 s on 8 vCPUs (AMD EPYC)."]}